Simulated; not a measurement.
{"film": "amorphous InGaZnO₄", "defect": "an added H₂ molecule", "series": "H₂ molecules in amorphous InGaZnO₄, from site to site", "method": "Plane-wave PAW DFT in our DFT code, at the one k-point (¼, ¼, ¼) and at the film's own fixed lattice. r²SCAN found the structures, with the middle of a smooth cutoff at 330 eV in the searches and then at 540 eV. HSE06, DD-PBE0 and HISS are single points at those structures, at 510 eV. DD-PBE0 has 1/ε∞ = 0.276 of exact exchange, by the film's calculated ε∞, and HISS is a double range-separated hybrid. An even number of electrons was relaxed without spin, and then tested for a lower magnetic state in r²SCAN, but in the hybrids only at saddles with a narrow gap. \"HSE06, relaxed\" is no single point, but has each structure converged again in HSE06. At each charge DFT relaxed starting structures about the site, and for a full shell that stayed there a learned potential proposed more. The lowest form at the site was taken, which needn't be the lowest in the cell. Where hops were searched, it then settled, step by step, into any lower minimum that it reaches with its electrons kept, either over less than 0.2 eV or, if that minimum is no hop away, by a way no higher than its lowest hop. Values are for the settled form unless they say otherwise. Only intact H₂ was searched, and a split pair may lie lower. Its turning is treated as a harmonic vibration, which is crude in a wide void. A hop moves an O or H by over 1.5 Å to another site, or changes what an H is bonded to. It keeps any trapped electrons at every minimum and saddle on its way, and in r²SCAN has a barrier back of at least 0.15 eV. Its barrier is r²SCAN's highest saddle over the start, with no zero-point energy or correction for images. Where it has several, those within 0.1 eV of that one were tested too, and some lower ones, as where its prefactor is large. Its rate adds the waiting time over any of them that lengthens the wait by a quarter or more in some method. An untested one may still be the slowest. A rate is along that one way, and counts no time in any minimum but the start. A hop's end may fall further. A single hop may be undone, so these aren't the activation energies of diffusion. Climbing-image nudged elastic bands (NEBs) ran towards the likeliest neighbouring minima. A saddle was sought at each hump, and any that converged was relaxed down both sides, until saddles, or NEBs with no hump, joined the two ends, or a few rounds had run. The lowest hops found are given, with each sort of end in turn. Rates are from harmonic transition-state theory with quantum modes and no thermal expansion, times Skodje and Truhlar's tunnelling factor for a parabolic barrier. A prefactor is one saddle's rate divided by exp(−barrier/kT), so it includes the zero-point energy, which the barrier leaves out. Every method's rate has r²SCAN's prefactor, in which any other mode within 15 cm⁻¹ of zero counts as 15. The modes are the whole cell's, at the lower cutoff. Structures and charges are r²SCAN's. In, Ga and Zn count as bonded to O within 2.65, 2.35 and 2.5 Å, and to H within 2.45, 2.2 and 2.25. A bond to O is broken or made if it passes that by 0.15 Å on both sides. Coordinates are in Å from the O, the vacant site, the H or the middle of two H.", "film's_making": "The film is modelled by 8 cubic, periodic and stoichiometric cells of 168 atoms, with no surface and no hydrogen of their own. A learned potential cooled each from a melt, at 10 K/ps from 1,900 to 700 K, at no pressure. r²SCAN relaxed the cells to zero pressure, though a cube keeps a shear stress of about 1 GPa, and aged them: it put a vacancy (neutral, and +2) or a proton at each O, or a hydride beside each metal atom, relaxed, undid that and relaxed again, and kept any form that was over 0.04 eV lower with no O–O or metal–metal bond. A wider search can still find lower ones. A sputtered or ALD film isn't made so, and its structure may differ.", "known_errors": "At 34 sites r²SCAN's search was repeated with twice the effort and another seed. Of their 50 lowest barriers, 37 stayed within 0.05 eV. The rest moved by a median of 24%, and three several-fold, mostly as the defect began in another form. At the full cutoff and with opposite finite differences, 12 hops' r²SCAN prefactors moved by 0.08 of a decade (root mean square; 20%), but the harmonic approximation itself wasn't tested. Converged again in cells eight times as large, in r²SCAN at the lower cutoff, 61 barriers moved by 0.10 eV (root mean square; 12% of their mean), and most where the defect rearranges the film widely. Nine more had saddles whose filled level lay over r²SCAN's conduction edge or within 0.3 eV of it, and at least four of those ionised. Even with their electrons kept at the defect, the nine fell by 25% on average (17% in HSE06 at those structures), and two by over 75%. At the same structures, 31 r²SCAN barriers differed in VASP by 0.05 eV (root mean square; 6%). Against the RPA at the same structures, 36 barriers of defects with H were on average 12% lower in r²SCAN, and 7 to 8% in HSE06 and DD-PBE0, while HISS's scattered by 12%. For 24 of bare vacancies, the root mean square difference was 5% in HSE06 and DD-PBE0, 10% in r²SCAN and 14% in HISS.", "lab_check": "We found no measured barrier or rate that is known to be this defect's, so these values are unchecked. Models of films' anneals and transistors' drift that were built on like calculations have missed their tests against measurements.", "cell": {"atoms": "In24 Ga24 Zn24 O96", "side_Å": 12.84, "film's_density_g/cm³": 5.84}, "site": "cell 5, site 86, an O that was chosen beside its cell's widest void", "charges": [{"charge": "0", "start": {"hydrogen_is": "H₂", "hydrogen": [{"nearest_O_Å": 2.485, "other_H_Å": 0.751, "Bader_charge_e": -0.05}, {"nearest_O_Å": 2.278, "other_H_Å": 0.751, "Bader_charge_e": 0.02}]}, "search": "33 relaxations at neighbouring places, 25 NEBs and 31 saddles", "hops": [{"hop": "from H₂ to one H on metal and a hydroxyl", "saddles_on_the_way": 1, "H_moves_Å": [0.94, 1.27], "film's_change": {"furthest_move": "O by 0.33 Å"}, "saddle": {"its_unstable_mode_moves_most": "H", "hydrogen": [{"nearest_O_Å": 2.254, "its_metals": "In at 2.27 Å (6 O)", "other_H_Å": 0.987, "Bader_charge_e": -0.43}, {"nearest_O_Å": 1.28, "next_O_Å": 2.54, "between_those_O_Å": 2.89, "nearest_O's_metals": "Ga at 1.87 Å (4 O), Zn at 2.18 Å (5 O), In at 2.22 Å (6 O)", "other_H_Å": 0.987, "Bader_charge_e": 0.39}], "atoms_within_3.5_Å_of_the_moving_H_xyz": "H 0.00 0.00 0.00; H 0.12 -0.91 -0.35; O -0.32 1.06 0.64; Ga -1.86 0.21 1.29; O 2.48 0.47 0.28; Zn 1.49 1.16 1.86; O -1.57 -1.53 1.66; O -1.61 1.42 -1.87; In 2.44 -1.23 -1.10; In -0.36 -2.91 0.62; O 1.74 0.26 -2.44; Zn 2.27 1.73 -1.15; In -0.90 2.95 -0.36; O 0.61 -0.09 3.19; O 0.79 2.88 -1.68; O -3.39 0.59 0.28", "imaginary_wavenumber_cm⁻¹": 922}, "end": {"hydrogen_is": "one H on metal and a hydroxyl", "hydrogen": [{"nearest_O_Å": 2.618, "its_metals": "In at 1.92 Å (6 O), In at 2.23 Å (5 O)", "other_H_Å": 1.78, "Bader_charge_e": -0.5}, {"nearest_O_Å": 0.98, "next_O_Å": 2.4, "between_those_O_Å": 2.89, "nearest_O's_metals": "Ga at 1.91 Å (4 O), In at 2.26 Å (6 O), Zn at 2.30 Å (5 O)", "other_H_Å": 1.78, "Bader_charge_e": 0.59}]}, "end_over_the_start_eV": {"r²SCAN": 0.09, "HSE06": 0.02, "DD-PBE0": 0.01, "HISS": 0.03, "HSE06, relaxed": 0.01}, "barrier_eV": {"r²SCAN": 0.48, "HSE06": 0.51, "DD-PBE0": 0.53, "HISS": 0.61, "HSE06, relaxed": 0.5}, "barrier's_range_across_methods": {"eV": 0.13, "percent_of_their_mean": 24}, "zero-point_change_eV": -0.06, "rates": {"100 °C": {"prefactor_THz": 94.0, "log10_of_the_rate_per_second": {"r²SCAN": 7.4, "HSE06": 7.1, "DD-PBE0": 6.9, "HISS": 5.7, "HSE06, relaxed": 7.2}, "range_in_decades": 1.7, "H's_rate_over_D's": 3.6}, "250 °C": {"prefactor_THz": 35.0, "log10_of_the_rate_per_second": {"r²SCAN": 8.9, "HSE06": 8.6, "DD-PBE0": 8.5, "HISS": 7.6, "HSE06, relaxed": 8.7}, "range_in_decades": 1.2, "H's_rate_over_D's": 2.7}, "400 °C": {"prefactor_THz": 20.0, "log10_of_the_rate_per_second": {"r²SCAN": 9.7, "HSE06": 9.5, "DD-PBE0": 9.4, "HISS": 8.7, "HSE06, relaxed": 9.5}, "range_in_decades": 1.0, "H's_rate_over_D's": 2.3}}}, {"hop": "from H₂ to one H on metal and a hydroxyl", "saddles_on_the_way": 1, "H_moves_Å": [1.09, 1.59], "film's_change": {"furthest_move": "O by 0.71 Å", "move_over_0.5_Å": "3 O and 1 In", "bonds_broken": "3 In–O and 1 Zn–O", "bonds_made": "1 In–O"}, "saddle": {"its_unstable_mode_moves_most": "H", "hydrogen": [{"nearest_O_Å": 2.28, "its_metals": "In at 2.32 Å (6 O)", "other_H_Å": 0.986, "Bader_charge_e": -0.43}, {"nearest_O_Å": 1.297, "next_O_Å": 2.59, "between_those_O_Å": 2.81, "nearest_O's_metals": "Ga at 1.85 Å (4 O), In at 2.17 Å (6 O)", "other_H_Å": 0.986, "Bader_charge_e": 0.37}], "atoms_within_3.5_Å_of_the_moving_H_xyz": "H 0.00 0.00 0.00; H 0.35 -0.81 0.43; O -0.57 1.04 -0.53; Ga -2.32 0.47 -0.43; O 0.47 1.53 2.03; Ga -0.97 0.43 2.37; In 0.84 1.60 -2.07; O -2.27 -1.38 -0.78; O 2.54 0.39 -1.31; Zn -0.83 -2.52 -1.34; O -2.58 0.66 1.43; O -0.73 -1.30 2.85; O -0.17 0.11 -3.22; O 0.95 -2.26 -2.11; In 0.37 -2.72 1.75; In 0.02 3.25 0.96; In 3.23 -1.09 0.02; O 1.55 3.04 -0.56", "imaginary_wavenumber_cm⁻¹": 932}, "end": {"hydrogen_is": "one H on metal and a hydroxyl", "hydrogen": [{"nearest_O_Å": 2.668, "its_metals": "In at 1.95 Å (4 O), In at 1.96 Å (5 O)", "other_H_Å": 2.575, "Bader_charge_e": -0.47}, {"nearest_O_Å": 0.993, "next_O_Å": 1.67, "between_those_O_Å": 2.59, "nearest_O's_metals": "Ga at 1.87 Å (4 O), In at 2.19 Å (6 O)", "other_H_Å": 2.575, "Bader_charge_e": 0.61}]}, "end_over_the_start_eV": {"r²SCAN": -0.02, "HSE06": -0.1, "DD-PBE0": -0.11, "HISS": -0.11, "HSE06, relaxed": -0.1}, "barrier_eV": {"r²SCAN": 0.57, "HSE06": 0.58, "DD-PBE0": 0.6, "HISS": 0.69, "HSE06, relaxed": 0.58}, "barrier's_range_across_methods": {"eV": 0.12, "percent_of_their_mean": 20}, "zero-point_change_eV": -0.07, "rates": {"100 °C": {"prefactor_THz": 120.0, "log10_of_the_rate_per_second": {"r²SCAN": 6.4, "HSE06": 6.3, "DD-PBE0": 6.0, "HISS": 4.7, "HSE06, relaxed": 6.2}, "range_in_decades": 1.7, "H's_rate_over_D's": 3.8}, "250 °C": {"prefactor_THz": 41.0, "log10_of_the_rate_per_second": {"r²SCAN": 8.1, "HSE06": 8.0, "DD-PBE0": 7.9, "HISS": 7.0, "HSE06, relaxed": 8.0}, "range_in_decades": 1.2, "H's_rate_over_D's": 2.8}, "400 °C": {"prefactor_THz": 23.0, "log10_of_the_rate_per_second": {"r²SCAN": 9.1, "HSE06": 9.0, "DD-PBE0": 8.9, "HISS": 8.2, "HSE06, relaxed": 9.0}, "range_in_decades": 0.9, "H's_rate_over_D's": 2.4}}}, {"hop": "H₂ moves to another place", "saddles_on_the_way": 1, "H_moves_Å": [4.3, 3.44], "film's_change": {"furthest_move": "O by 0.17 Å"}, "saddle": {"its_unstable_mode_moves_most": "H", "hydrogen": [{"nearest_O_Å": 2.049, "other_H_Å": 0.746, "Bader_charge_e": -0.06}, {"nearest_O_Å": 1.885, "its_metals": "Zn at 2.21 Å (5 O), In at 2.42 Å (5 O)", "other_H_Å": 0.746, "Bader_charge_e": 0.02}], "atoms_within_3.5_Å_of_the_moving_H_xyz": "H 0.00 0.00 0.00; H -0.20 -0.69 0.21; O 0.99 1.36 -0.85; Zn -0.12 2.07 0.76; In 0.94 -0.41 -2.19; O -1.00 0.72 2.17; O 0.06 -2.18 -1.57; Ga -0.32 -0.94 2.53; O -0.68 -2.34 1.32; O -1.84 2.11 -0.30; Zn 2.83 1.16 -0.15; Zn 0.80 -2.96 0.16; In -2.02 -2.31 -0.39; O -3.09 -0.68 0.40; O 1.54 -0.29 2.88; O 1.92 2.37 1.35; O 2.96 -0.38 -1.70; Ga -3.30 1.10 0.14; Zn 0.65 2.57 -2.27", "imaginary_wavenumber_cm⁻¹": 283}, "end": {"hydrogen_is": "H₂", "hydrogen": [{"nearest_O_Å": 2.154, "other_H_Å": 0.746, "Bader_charge_e": -0.02}, {"nearest_O_Å": 2.054, "other_H_Å": 0.746, "Bader_charge_e": -0.01}]}, "end_over_the_start_eV": {"r²SCAN": 0.48, "HSE06": 0.47, "DD-PBE0": 0.47, "HISS": 0.49, "HSE06, relaxed": 0.47}, "barrier_eV": {"r²SCAN": 0.75, "HSE06": 0.75, "DD-PBE0": 0.75, "HISS": 0.79, "HSE06, relaxed": 0.75}, "barrier's_range_across_methods": {"eV": 0.04, "percent_of_their_mean": 6}, "zero-point_change_eV": 0.01, "rates": {"100 °C": {"prefactor_THz": 3.3, "log10_of_the_rate_per_second": {"r²SCAN": 2.4, "HSE06": 2.4, "DD-PBE0": 2.4, "HISS": 1.8, "HSE06, relaxed": 2.4}, "range_in_decades": 0.6, "H's_rate_over_D's": 1.2}, "250 °C": {"prefactor_THz": 3.7, "log10_of_the_rate_per_second": {"r²SCAN": 5.3, "HSE06": 5.4, "DD-PBE0": 5.3, "HISS": 5.0, "HSE06, relaxed": 5.4}, "range_in_decades": 0.4, "H's_rate_over_D's": 1.3}, "400 °C": {"prefactor_THz": 3.9, "log10_of_the_rate_per_second": {"r²SCAN": 7.0, "HSE06": 7.0, "DD-PBE0": 7.0, "HISS": 6.7, "HSE06, relaxed": 7.0}, "range_in_decades": 0.3, "H's_rate_over_D's": 1.3}}}]}], "note_on_the_runs": "A run of rough relaxations has up to four, with the time of all and the steps of the longest.", "run_times": ["rough r²SCAN relaxations of a search, in our DFT code, 9 runs (170 atoms): 89 to 630 s each on 8 vCPUs (AMD EPYC).", "rough r²SCAN bands, with their saddles and descents, in our DFT code, 25 runs (170 atoms): 210 to 2,610 s each on 8 vCPUs (AMD EPYC).", "r²SCAN saddle search and single point, in our DFT code, 3 runs (170 atoms): 249 to 281 s each on 8 vCPUs (AMD EPYC).", "single points in HSE06, DD-PBE0, HISS, with the search for lower states, in our DFT code, 5 runs (170 atoms): 37 to 81 s each on one H200.", "HSE06 saddle search and single point, in our DFT code, 3 runs (170 atoms): 27 to 34 s each on one H200.", "r²SCAN relaxation and single point, in our DFT code, 3 runs (170 atoms): 176 to 227 s each on 8 vCPUs (AMD EPYC).", "HSE06 relaxation and single point, in our DFT code, 3 runs (170 atoms): 21 to 24 s each on one H200.", "the whole cell's rough r²SCAN force constants, by finite differences, in our DFT code, 4 runs (170 atoms): 164 to 386 s each on one H200.", "single points in HSE06, DD-PBE0, HISS, with the search for lower states, in our DFT code (170 atoms): 44 s on one H100."]}